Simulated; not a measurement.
{"formula": "PbTiF6", "space_group": "R-3m", "property": "effective masses", "method": {"name": "r²SCAN without spin–orbit coupling or phonons, as the bare bands' conductivity masses, averaged over each edge's carriers at 300 K", "program": "The DFT code and BoltzTraP2 26.3.1"}, "notes": ["A carrier's mass is the harmonic mean over directions.", "The distance to the next band is the least at one k-point, among the states within 0.1 eV of the edge.", "Spin–orbit coupling on its heavy atoms can change the masses markedly.", "Coordinates of k are in the reciprocal axes of the conventional cell.", "The remaining notes are on the crystal's structure and ground state.", "The gap of a halide in r²SCAN is typically 25 to 35% too narrow, by our tests."], "caution": "Some of these results are doubtful; see the notes after them.", "values": {"electron_mass_mₑ": 9.5, "electron_masses_by_direction_mₑ": {"in the ab plane": 8.6, "along c": 12}, "electron_density_of_states_mass_mₑ": 12, "effective_density_of_conduction_states_at_300_K_per_cm3": 1.1e+21, "conduction_bottom_at": "zone-boundary point k = (0.5, 0, 0.5)", "distance_to_the_next_conduction_band_eV": 0.0, "hole_mass_mₑ": 2.3, "hole_masses_by_direction_mₑ": {"in the ab plane": 8.7, "along c": 0.92}, "hole_density_of_states_mass_mₑ": 5.4, "effective_density_of_valence_states_at_300_K_per_cm3": 3.1e+20, "valence_top_at": "zone-boundary point k = (0, 1, 0.5)", "distance_to_the_next_valence_band_eV": 0.29}, "structure": {"cell": {"a": 7.214, "c": 7.045}, "sites": [["Pb", "3a", 0, 0, 0], ["Ti", "3b", 0, 0, 0.5], ["F", "18h", 0.1191, 0.8809, 0.6605]], "relaxed_in": "r²SCAN", "starting_structure": "a guess, made by putting other elements into another crystal's structure, and relaxing or resizing it with learned potentials"}, "ground_state": {"method": "r²SCAN", "program": "dft", "energy_above_hull_meV_per_atom": 0, "magnetic_order": "none"}, "notes_on_the_results": {"on_the_method": {"known_error": "We have no test on bands as narrow as its electrons', whose masses depend strongly on the functional, and whose real carriers often hop as small polarons, while in our tests the holes' masses of nine semiconductors were 13% off HSE06's."}}, "run_times": {"this_property": ["r²SCAN single point with band energies, 2 runs (8 atoms, 100 k-points): 9 s (bands at 72 k-points) and 17 s (bands at 255 k-points) on 4 vCPUs (Intel Xeon).", "r²SCAN single point with band energies, 3 runs (8 atoms, 100 k-points): from 10 s (bands at 286 k-points) to 12 s (bands at 320 k-points) on 16 vCPUs (Intel Xeon), summing to 32 s.", "BoltzTraP2, band interpolation and Boltzmann transport (8 atoms, 5 bands, 573 irreducible k-points): 9 s on 4 vCPUs (AMD EPYC).", "Together these used 11 vCPU-minutes."]}}